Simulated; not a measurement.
{"series": "Selective deposition: HfCp(NMe₂)₃ [(cyclopentadienyl)tris(dimethylamido)hafnium] on a layer of Si(nPr)Cl₃ [trichloro(propyl)silane] on each surface", "what_changes": "the surface", "about": "These values are gathered from the members' own records, and the series may have further members that aren't given here. A pair of members is compared in the methods that have both. The methods disagree on it if two put it in opposite orders, each by more than any stated margin, and it's otherwise too close to tell if one is within that margin. Signs are counted likewise. A percentage is null where the mean size is within the margin. Agreement between methods doesn't show that they're right.", "quantities": [{"quantity": "the whole precursor's adsorption energy on the full layer, in eV", "methods_and_checks": ["Plane-wave PAW DFT on slabs in the DFT code. Learned potentials proposed the structures, r²SCAN+rVV10 converged them, and any other method is a single point on those. Energies have no zero-point terms. Each member has the fastest of its searched reactions, by transition-state theory at 250 °C and 10 Pa, so the sort can change along the series. A product can fall back until its by-product leaves, or until a further step uses it up, which is assumed to take a second. An H atom that splits off an arriving molecule on a metal is assumed not to return. The layer is one packing in a small periodic cell, on an ideal slab, and a missing molecule repeats in every cell. A real layer has a range of gaps, and boundaries and dirt, and can spread aside to make room. A co-reactant can also change it, as by hydrolysing a silane's remaining ligands. So these numbers don't say whether a real film grows. No barrier in a layer has been checked against a measurement. Forty cases on layers were searched again, from another seed and with twice the effort. In r²SCAN+rVV10, 76 bound states moved by 0.06 eV on average (5% of the binding), and three were lower by 0.2 to 0.9 eV. 126 reactions' tops moved by 0.15 eV (13% of their mean distance from the gas's level): 12 were lower by 0.2 to 1.3 eV, and 14 higher by 0.2 to 1.0. So the fastest rate at 250 °C moved over a hundredfold on 17 of 75 faces. Both searches share their potentials and their rules for sites, and can miss the same path. These are calculated steps on ideal slabs, and no forecast of whether or where a film grows, even where the methods agree. A rule that we built on such steps called 22 of 50 published cases of selective deposition rightly (44%), where always saying “no selectivity” gets 25."], "members": [{"member": "amorphous Si₃N₄ with 4.3 NH₂ and 4.3 NH per nm²", "r²SCAN+rVV10": -0.79, "rev-vdW-DF2": -0.69, "optB88-vdW": -1.08, "HSE06-D3(BJ)": -0.83, "ωB97M-V": -0.95}, {"member": "bare Cu(111)", "r²SCAN+rVV10": -0.85, "rev-vdW-DF2": -0.75, "optB88-vdW": -1.06}, {"member": "bare Ru(0001)", "r²SCAN+rVV10": -2.67, "rev-vdW-DF2": -2.3, "optB88-vdW": -2.41}, {"member": "bare W(110)", "r²SCAN+rVV10": -1.01, "rev-vdW-DF2": -0.81, "optB88-vdW": -1.14}]}, {"quantity": "the energy of the fastest reaction's top on the full layer, from the reactants, in eV", "methods_and_checks": ["Plane-wave PAW DFT on slabs in the DFT code. Learned potentials proposed the structures, r²SCAN+rVV10 converged them, and any other method is a single point on those. Energies have no zero-point terms. Each member has the fastest of its searched reactions, by transition-state theory at 250 °C and 10 Pa, so the sort can change along the series. A product can fall back until its by-product leaves, or until a further step uses it up, which is assumed to take a second. An H atom that splits off an arriving molecule on a metal is assumed not to return. The layer is one packing in a small periodic cell, on an ideal slab, and a missing molecule repeats in every cell. A real layer has a range of gaps, and boundaries and dirt, and can spread aside to make room. A co-reactant can also change it, as by hydrolysing a silane's remaining ligands. So these numbers don't say whether a real film grows. No barrier in a layer has been checked against a measurement. Forty cases on layers were searched again, from another seed and with twice the effort. In r²SCAN+rVV10, 76 bound states moved by 0.06 eV on average (5% of the binding), and three were lower by 0.2 to 0.9 eV. 126 reactions' tops moved by 0.15 eV (13% of their mean distance from the gas's level): 12 were lower by 0.2 to 1.3 eV, and 14 higher by 0.2 to 1.0. So the fastest rate at 250 °C moved over a hundredfold on 17 of 75 faces. Both searches share their potentials and their rules for sites, and can miss the same path. These are calculated steps on ideal slabs, and no forecast of whether or where a film grows, even where the methods agree. A rule that we built on such steps called 22 of 50 published cases of selective deposition rightly (44%), where always saying “no selectivity” gets 25."], "members": [{"member": "amorphous Si₃N₄ with 4.3 NH₂ and 4.3 NH per nm²", "note": "N–H* + HfCp(NMe₂)₃ → N–Hf(C₅H₅)(NMe₂)₂* + HNMe₂. Its top is a constrained structure, and no saddle.", "r²SCAN+rVV10": 2.64, "rev-vdW-DF2": 2.9, "optB88-vdW": 2.5, "HSE06-D3(BJ)": 2.71, "ωB97M-V": 2.29}, {"member": "bare Cu(111)", "note": "HfCp(NMe₂)₃ → C₁₁H₂₂HfN₃* + H*, by C–H scission. Its product has a HfC₁₁H₂₂N₃ with no bond to the face or the layer. Whether that would stay wasn't calculated. Somewhere on its path inhibitors have moved across the face, with no barrier calculated for that.", "r²SCAN+rVV10": 0.06, "rev-vdW-DF2": 0.12, "optB88-vdW": -0.29}, {"member": "bare Ru(0001)", "note": "HfCp(NMe₂)₃ → C₁₁H₂₂HfN₃* + H*, by C–H scission. Somewhere on its path inhibitors have moved across the face, with no barrier calculated for that.", "r²SCAN+rVV10": -1.48, "rev-vdW-DF2": -1.1, "optB88-vdW": -1.24}, {"member": "bare W(110)", "note": "HfCp(NMe₂)₃ → C₁₁H₂₂HfN₃* + H*, by C–H scission. Somewhere on its path inhibitors have moved across the face, with no barrier calculated for that.", "r²SCAN+rVV10": -0.45, "rev-vdW-DF2": -0.24, "optB88-vdW": -0.47}]}, {"quantity": "the whole precursor's adsorption energy on the layer with one molecule missing, in eV", "methods_and_checks": ["Plane-wave PAW DFT on slabs in the DFT code. Learned potentials proposed the structures, r²SCAN+rVV10 converged them, and any other method is a single point on those. Energies have no zero-point terms. Each member has the fastest of its searched reactions, by transition-state theory at 250 °C and 10 Pa, so the sort can change along the series. A product can fall back until its by-product leaves, or until a further step uses it up, which is assumed to take a second. An H atom that splits off an arriving molecule on a metal is assumed not to return. The layer is one packing in a small periodic cell, on an ideal slab, and a missing molecule repeats in every cell. A real layer has a range of gaps, and boundaries and dirt, and can spread aside to make room. A co-reactant can also change it, as by hydrolysing a silane's remaining ligands. So these numbers don't say whether a real film grows. No barrier in a layer has been checked against a measurement. Forty cases on layers were searched again, from another seed and with twice the effort. In r²SCAN+rVV10, 76 bound states moved by 0.06 eV on average (5% of the binding), and three were lower by 0.2 to 0.9 eV. 126 reactions' tops moved by 0.15 eV (13% of their mean distance from the gas's level): 12 were lower by 0.2 to 1.3 eV, and 14 higher by 0.2 to 1.0. So the fastest rate at 250 °C moved over a hundredfold on 17 of 75 faces. Both searches share their potentials and their rules for sites, and can miss the same path. These are calculated steps on ideal slabs, and no forecast of whether or where a film grows, even where the methods agree. A rule that we built on such steps called 22 of 50 published cases of selective deposition rightly (44%), where always saying “no selectivity” gets 25."], "members": [{"member": "amorphous Si₃N₄ with 4.3 NH₂ and 4.3 NH per nm²", "r²SCAN+rVV10": -0.72, "rev-vdW-DF2": -0.67, "optB88-vdW": -0.98, "HSE06-D3(BJ)": -0.79, "ωB97M-V": -0.83}, {"member": "bare Cu(111)", "r²SCAN+rVV10": -1.52, "rev-vdW-DF2": -1.3, "optB88-vdW": -1.68}, {"member": "bare Ru(0001)", "r²SCAN+rVV10": -3.74, "rev-vdW-DF2": -2.96, "optB88-vdW": -2.96}, {"member": "bare W(110)", "r²SCAN+rVV10": -3.25, "rev-vdW-DF2": -2.72, "optB88-vdW": -2.71}]}, {"quantity": "the energy of the fastest reaction's top on the layer with one molecule missing, from the reactants, in eV", "methods_and_checks": ["Plane-wave PAW DFT on slabs in the DFT code. Learned potentials proposed the structures, r²SCAN+rVV10 converged them, and any other method is a single point on those. Energies have no zero-point terms. Each member has the fastest of its searched reactions, by transition-state theory at 250 °C and 10 Pa, so the sort can change along the series. A product can fall back until its by-product leaves, or until a further step uses it up, which is assumed to take a second. An H atom that splits off an arriving molecule on a metal is assumed not to return. The layer is one packing in a small periodic cell, on an ideal slab, and a missing molecule repeats in every cell. A real layer has a range of gaps, and boundaries and dirt, and can spread aside to make room. A co-reactant can also change it, as by hydrolysing a silane's remaining ligands. So these numbers don't say whether a real film grows. No barrier in a layer has been checked against a measurement. Forty cases on layers were searched again, from another seed and with twice the effort. In r²SCAN+rVV10, 76 bound states moved by 0.06 eV on average (5% of the binding), and three were lower by 0.2 to 0.9 eV. 126 reactions' tops moved by 0.15 eV (13% of their mean distance from the gas's level): 12 were lower by 0.2 to 1.3 eV, and 14 higher by 0.2 to 1.0. So the fastest rate at 250 °C moved over a hundredfold on 17 of 75 faces. Both searches share their potentials and their rules for sites, and can miss the same path. These are calculated steps on ideal slabs, and no forecast of whether or where a film grows, even where the methods agree. A rule that we built on such steps called 22 of 50 published cases of selective deposition rightly (44%), where always saying “no selectivity” gets 25."], "members": [{"member": "amorphous Si₃N₄ with 4.3 NH₂ and 4.3 NH per nm²", "note": "N–H* + HfCp(NMe₂)₃ → N–Hf(C₅H₅)(NMe₂)₂* + HNMe₂.", "r²SCAN+rVV10": 0.97, "rev-vdW-DF2": 1.27, "optB88-vdW": 0.84, "HSE06-D3(BJ)": 0.91, "ωB97M-V": 0.57}, {"member": "bare Cu(111)", "note": "HfCp(NMe₂)₃ → C₁₁H₂₂HfN₃* + H*, by C–H scission. Somewhere on its path inhibitors have moved across the face, with no barrier calculated for that.", "r²SCAN+rVV10": -0.76, "rev-vdW-DF2": -0.58, "optB88-vdW": -0.99}, {"member": "bare Ru(0001)", "note": "HfCp(NMe₂)₃ → C₁₁H₂₂HfN₃* + H*, by C–H scission. Somewhere on its path inhibitors have moved across the face, with no barrier calculated for that.", "r²SCAN+rVV10": -3.34, "rev-vdW-DF2": -2.58, "optB88-vdW": -2.49}, {"member": "bare W(110)", "note": "HfCp(NMe₂)₃ → C₁₁H₂₂HfN₃* + H*, by C–H scission. Somewhere on its path inhibitors have moved across the face, with no barrier calculated for that.", "r²SCAN+rVV10": -2.98, "rev-vdW-DF2": -2.45, "optB88-vdW": -2.36}]}]}